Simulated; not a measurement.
{"series": "Ordered monolayers: R–COOH → RCOO* + ½ H₂; bare Ru(0001); 5.29 molecules per nm²", "what_changes": "the tail", "about": "These values are gathered from the members' own records, and the series may have further members that aren't given here. A pair of members is compared in the methods that have both. The methods disagree on it if two put it in opposite orders, each by more than any stated margin, and it's otherwise too close to tell if one is within that margin. Signs are counted likewise. A percentage is null where the mean size is within the margin. Agreement between methods doesn't show that they're right.", "quantities": [{"quantity": "the energy of the equation, per molecule, in eV", "methods_and_checks": ["Plane-wave PAW DFT in VASP 6.6.1, at 0 K with no vibrations. rev-vdW-DF2 relaxed the structures, and r²SCAN+rVV10, optB88-vdW and BEEF-vdW are single points on those. These calculations missed our marks against measured monolayers, as their changes of work function are off by 69 to 87%, mostly too negative, and their energies are unchecked. A second, harder search of 55 random layers found a packing over 0.1 eV lower for 3 of them, by up to 0.3 eV (16%). It moved their changes of work function, which depend strongly on the packing, by about 0.14 eV (12%) on average, and by up to 1.6 eV."], "members": [{"member": "R = ethyl", "rev-vdW-DF2": -1.48, "r²SCAN+rVV10": -1.68, "optB88-vdW": -1.64, "BEEF-vdW": -1.07}, {"member": "R = butyl", "rev-vdW-DF2": -1.56, "r²SCAN+rVV10": -1.74, "optB88-vdW": -1.78, "BEEF-vdW": -1.18}, {"member": "R = octyl", "rev-vdW-DF2": -1.87, "r²SCAN+rVV10": -2.03, "optB88-vdW": -2.23, "BEEF-vdW": -1.42}, {"member": "R = 11-aminoundecyl", "rev-vdW-DF2": -2.22, "r²SCAN+rVV10": -2.37, "optB88-vdW": -2.69, "BEEF-vdW": -1.88}, {"member": "R = 11-hydroxyundecyl", "rev-vdW-DF2": -2.18, "r²SCAN+rVV10": -2.32, "optB88-vdW": -2.64, "BEEF-vdW": -1.81}, {"member": "R = undec-10-enyl", "rev-vdW-DF2": -2.07, "r²SCAN+rVV10": -2.23, "optB88-vdW": -2.51, "BEEF-vdW": -1.72}, {"member": "R = undecyl", "rev-vdW-DF2": -2.12, "r²SCAN+rVV10": -2.26, "optB88-vdW": -2.57, "BEEF-vdW": -1.7}, {"member": "R = dodecyl", "rev-vdW-DF2": -2.2, "r²SCAN+rVV10": -2.35, "optB88-vdW": -2.68, "BEEF-vdW": -1.86}, {"member": "R = octadecyl", "rev-vdW-DF2": -2.69, "r²SCAN+rVV10": -2.8, "optB88-vdW": -3.39, "BEEF-vdW": -2.25}], "agreement": {"margin": 0.1, "all methods": {"on_each_member's_sign": {"agree": 9, "disagree": 0}, "on_each_pair's_order": {"agree": 27, "disagree": 0, "too_close_to_tell": 9}}, "r²SCAN+rVV10 against rev-vdW-DF2": {"on_each_member's_sign": {"agree": 9, "disagree": 0}, "on_each_pair's_order": {"agree": 27, "disagree": 0, "too_close_to_tell": 9}, "mean_difference": -0.154, "mean_absolute_difference_as_percent_of_the_mean_size": 7.6, "mean_absolute_difference_in_changes_between_members_as_percent_of_their_mean_size": 7.0}, "optB88-vdW against rev-vdW-DF2": {"on_each_member's_sign": {"agree": 9, "disagree": 0}, "on_each_pair's_order": {"agree": 28, "disagree": 0, "too_close_to_tell": 8}, "mean_difference": -0.416, "mean_absolute_difference_as_percent_of_the_mean_size": 20.3, "mean_absolute_difference_in_changes_between_members_as_percent_of_their_mean_size": 41.9}, "BEEF-vdW against rev-vdW-DF2": {"on_each_member's_sign": {"agree": 9, "disagree": 0}, "on_each_pair's_order": {"agree": 27, "disagree": 0, "too_close_to_tell": 9}, "mean_difference": 0.389, "mean_absolute_difference_as_percent_of_the_mean_size": 19.0, "mean_absolute_difference_in_changes_between_members_as_percent_of_their_mean_size": 12.1}}}, {"quantity": "the change of work function, in eV", "methods_and_checks": ["Plane-wave PAW DFT in VASP 6.6.1, at 0 K with no vibrations. rev-vdW-DF2 relaxed the structures, and r²SCAN+rVV10, optB88-vdW and BEEF-vdW are single points on those. These calculations missed our marks against measured monolayers, as their changes of work function are off by 69 to 87%, mostly too negative, and their energies are unchecked. A second, harder search of 55 random layers found a packing over 0.1 eV lower for 3 of them, by up to 0.3 eV (16%). It moved their changes of work function, which depend strongly on the packing, by about 0.14 eV (12%) on average, and by up to 1.6 eV."], "members": [{"member": "R = ethyl", "rev-vdW-DF2": -1.83, "r²SCAN+rVV10": -1.82, "optB88-vdW": -1.76, "BEEF-vdW": -1.63}, {"member": "R = butyl", "rev-vdW-DF2": -1.86, "r²SCAN+rVV10": -1.86, "optB88-vdW": -1.8, "BEEF-vdW": -1.65}, {"member": "R = octyl", "rev-vdW-DF2": -1.84, "r²SCAN+rVV10": -1.84, "optB88-vdW": -1.79, "BEEF-vdW": -1.64}, {"member": "R = 11-aminoundecyl", "rev-vdW-DF2": -2.25, "r²SCAN+rVV10": -2.27, "optB88-vdW": -2.18, "BEEF-vdW": -2.01}, {"member": "R = 11-hydroxyundecyl", "rev-vdW-DF2": -2.26, "r²SCAN+rVV10": -2.27, "optB88-vdW": -2.18, "BEEF-vdW": -2.01}, {"member": "R = undec-10-enyl", "rev-vdW-DF2": -1.53, "r²SCAN+rVV10": -1.51, "optB88-vdW": -1.47, "BEEF-vdW": -1.32}, {"member": "R = undecyl", "rev-vdW-DF2": -1.82, "r²SCAN+rVV10": -1.82, "optB88-vdW": -1.76, "BEEF-vdW": -1.6}, {"member": "R = dodecyl", "rev-vdW-DF2": -1.91, "r²SCAN+rVV10": -1.91, "optB88-vdW": -1.84, "BEEF-vdW": -1.69}, {"member": "R = octadecyl", "rev-vdW-DF2": -1.82, "r²SCAN+rVV10": -1.82, "optB88-vdW": -1.76, "BEEF-vdW": -1.61}], "agreement": {"margin": 0.3, "all methods": {"on_each_member's_sign": {"agree": 9, "disagree": 0}, "on_each_pair's_order": {"agree": 17, "disagree": 0, "too_close_to_tell": 19}}, "r²SCAN+rVV10 against rev-vdW-DF2": {"on_each_member's_sign": {"agree": 9, "disagree": 0}, "on_each_pair's_order": {"agree": 17, "disagree": 0, "too_close_to_tell": 19}, "mean_difference": 0.0, "mean_absolute_difference_as_percent_of_the_mean_size": 0.4, "mean_absolute_difference_in_changes_between_members_as_percent_of_their_mean_size": null}, "optB88-vdW against rev-vdW-DF2": {"on_each_member's_sign": {"agree": 9, "disagree": 0}, "on_each_pair's_order": {"agree": 17, "disagree": 0, "too_close_to_tell": 19}, "mean_difference": 0.0644, "mean_absolute_difference_as_percent_of_the_mean_size": 3.4, "mean_absolute_difference_in_changes_between_members_as_percent_of_their_mean_size": null}, "BEEF-vdW against rev-vdW-DF2": {"on_each_member's_sign": {"agree": 9, "disagree": 0}, "on_each_pair's_order": {"agree": 17, "disagree": 0, "too_close_to_tell": 19}, "mean_difference": 0.218, "mean_absolute_difference_as_percent_of_the_mean_size": 11.4, "mean_absolute_difference_in_changes_between_members_as_percent_of_their_mean_size": null}}}]}